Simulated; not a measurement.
{"material": "P4/mbm Mo₃B₂(201) on F-43m TiNiSn(110)", "family": "metals on semiconductors and insulators", "design": {"substrate": "TiNiSn", "film": "Mo3B2", "fit": 1}, "method": "One abrupt interface between two stoichiometric slabs in vacuum, at 0 K, with the film strained to the substrate. Indices are on the axes of each space group's standard setting. Each crystal was relaxed beforehand in r²SCAN+rVV10 in VASP. The learned potential PET-MAD ranked its faces and endings, and with D3 chose the arrangement, and but for magnetic metals and some other magnets set the film's thinning and inner displacements and each slab's far face, which DFT holds as they are. r²SCAN+rVV10 in our DFT code (PAW, 480 eV, dipole correction) relaxed up to 6 Å on each side of the interface, and the same atoms of each slab alone, for up to three pairs of endings. The values are those of the pair with the highest work of separation less the cost of its two cuts, which is the potential's less what the bare slabs gain in DFT. Band edges are those of the unstrained bulk crystals in HSE06, plus any spin–orbit shift from r²SCAN in VASP, lined up by the atoms' potentials in each slab's middle, and followed to the interface along any field there.", "check_against_measurements": {"summary": "The barriers were compared with published measurements on 249 pairs, whatever face was measured and with a pair's two barriers related by its measured gap, and were 0.45 eV off for electrons and 0.53 for holes (root mean square), with the largest misses on wide gaps. Their differences between two substrates under one metal beat predicting none, though for electrons only narrowly without the gaps of over 5 eV, but those between two metals on one substrate didn't: they were 0.44 eV off against 0.38, though 70% of those measured at 0.2 eV or more had the right sign. The works were compared with those of 62 pairs, mostly from liquid drops on ceramics or glass and then raised by 28% (the median by which the solid metals' calculated surface energies exceed their liquids' measured surface tensions), and were 0.76 J/m² too high on average, most of all on nitrides, SiC and diamond, and their differences were worse than predicting none (1.04 against 0.54 J/m²). The dipole is unchecked. Where two metals' barriers were calculated to differ by 0.65 eV or more, the measured difference was typically a third of that, so a ranking of metals is the calculation's, and may not hold in real contacts. The 25 electron barriers that were calculated at 0.6 eV or less, with 1.5 eV or more for holes, were 0.5 eV too low on average. About a fifth of the library was added after this comparison: most of its magnets, ordered alloys and semimetals, every crystal of over 24 atoms, and those with Pr, Nd or a noble gas. Eleven electron barriers with those metals, seven of them Cr's, were then 0.77 eV off, or 0.43 without Cr on BN, which was 2.2 eV too low. Three more were stopped unfinished.", "properties": {"electron barrier": {"bar": "missed, with an error in a change of substrate of 0.63 eV, against a bar of 0.40 and 1.31 for predicting no change", "least_change_taken_as_resolved": "0.65 eV"}, "hole barrier": {"bar": "missed, with an error in a change of substrate of 0.80 eV, against a bar of 0.40 and 1.71 for predicting no change", "least_change_taken_as_resolved": "0.8 eV"}}, "failed": {"a barrier's change between two metals on one substrate": "an error of 0.44 eV, against a bar of 0.40 and 0.38 for predicting no change", "work of separation": "an error in a change of 1.04 J/m², against a bar of 0.45 and 0.54 for predicting no change"}}, "known_limit": "Against measurements of liquid metals on crystals with a gap, this method's works of separation did worse than predicting no change. They are those of ideal, clean faces, and can be many times the measured ones, above all on diamond, SiC and nitrides. Our DFT code often warns that a k-mesh, which is shifted off Γ, lacks the crystal's symmetry. For 107 bulk crystals with that warning, the HSE06 gaps were within 0.1 eV of VASP's. Its effect on the slabs is untested.", "warnings": ["Nothing tests how far the two crystals would react in time, or whether this interface could be grown. Other faces, endings or oxygen contents can give very different values."], "caution": "Some of these results are doubtful; see the notes after them.", "substrate": {"formula": "TiNiSn", "space_group": "F-43m", "lattice_lengths_A": [5.893, 5.893, 5.893], "face": "(110)", "cells_in_the_ending": 1, "outer_planes_before_relaxing": "TiNiSn, TiNiSn at 2.1 Å", "on_the_relaxed_bare_face": "each element's outermost atom lies at a depth of 0.0 Å for Sn, 0.3 Å for Ti and 0.3 Å for Ni", "hse06_gap_eV": 0.6, "r2scan_rvv10_gap_without_spin_orbit_coupling_eV": 0.54, "spin_orbit_coupling_included": true, "bare_ionisation_energy_eV": 4.87, "bare_electron_affinity_eV": 4.27}, "film": {"formula": "Mo3B2", "space_group": "P4/mbm", "lattice_lengths_A": [6.01, 6.01, 3.142], "face": "(201)", "cells_in_the_ending": 1, "outer_planes_before_relaxing": "Mo₂B₂, Mo₂ at 0.5 Å, Mo₂B₂ at 0.9 Å, Mo₂B₂ at 2.2 Å", "on_the_relaxed_bare_face": "each element's outermost atom lies at a depth of 0.0 Å for B and 0.3 Å for Mo", "note": "The lattice lengths are the unstrained crystal's, and the bare levels the strained film's.", "bare_work_function_eV": 4.84}, "fit": "1 cell of Mo₃B₂(201) on 2 of TiNiSn(110), with [010] along [001], in 49.1 Å² and 126 atoms; the film is strained by −1.9% and −4.2% in the plane and +1.9% along its normal", "values": {"electron_barrier_eV": -0.01, "hole_barrier_eV": 0.61, "work_of_separation_J_per_m2": 3.99, "shortest_distance_across_A": 2.18, "interface_dipole_eV": 0.58}, "standard_errors": {}, "definitions": {"electron_barrier_eV": "The substrate's conduction edge less the Fermi level.", "hole_barrier_eV": "The Fermi level less the substrate's valence edge.", "work_of_separation_J_per_m2": "The energy to part the interface into two relaxed slabs, with the film still strained.", "shortest_distance_across_A": "The shortest distance between an atom of the substrate and one of the film.", "interface_dipole_eV": "How far joining raises the film's levels against the substrate's, from where a common vacuum level puts them."}, "search": ["the learned potential PET-MAD, with D3's dispersion, relaxed 32 placings, and has a work of separation of 4.20 J/m² for this one", "TiNiSn ends, before relaxing and in one cell of its face, in TiNiSn, TiNiSn at 2.1 Å", "Mo₃B₂ ends, before relaxing and in one cell of its face, in Mo₂B₂, Mo₂ at 0.5 Å, Mo₂B₂ at 0.9 Å, Mo₂B₂ at 2.2 Å"], "other_endings": [], "bonding": "shortest distance across 2.18 Å (B–Ni, the film's atom first); contacts within 1.17 times their covalent radii and 0.7 Å of both atoms' shortest: B–Ni 2.0 per nm² at 2.18 Å, B–Sn 4.1 per nm² at 2.37–2.48 Å, B–Ti 8.1 per nm² at 2.43–2.54 Å, Mo–Ni 10.2 per nm² at 2.51–3.05 Å, Mo–Ti 10.2 per nm² at 2.60–3.16 Å, Mo–Sn 8.1 per nm² at 2.80–2.88 Å", "structure": {"cell_A": [[0.0, 5.893, 0.0], [-8.334, 0.0, 0.0], [0.0, 0.0, 48.0]], "symbols": "Ti Ni Sn Ti Ni Sn Ti Ni Sn Ti Ni Sn Ti Ni Sn Ti Ni Sn Ti Ni Sn Ti Ni Sn Ti Ni Sn Ti Ni Sn Ti Ni Sn Ti Ni Sn Ti Ni Sn Ti Ni Sn Ti Ni Sn Ti Ni Sn Ti Ni Sn Ti Ni Sn Ti Ni Sn Ti Ni Sn Ti Ni Sn Ti Ni Sn B B Mo Mo Mo Mo Mo Mo B B B B Mo Mo Mo Mo Mo Mo B B B B Mo Mo Mo Mo Mo Mo B B B B Mo Mo Mo Mo Mo Mo B B B B Mo Mo Mo Mo Mo Mo B B B B Mo Mo Mo Mo Mo Mo B B", "substrate_atoms": 66, "positions_from_the_learned_potential_A": [[-4.17, 5.79, 6.96], [-2.08, 4.35, 6.95], [-4.17, 2.87, 6.67], [-2.08, 2.94, 8.86], [-4.17, 1.46, 8.89], [-2.08, 0.01, 8.93], [-4.17, 0.0, 10.99], [-2.08, 4.42, 10.99], [-4.17, 2.95, 10.97], [-2.08, 2.95, 13.05], [-4.17, 1.47, 13.05], [-2.08, 0.0, 13.05], [-4.17, 0.0, 15.14], [-2.08, 4.42, 15.14], [-4.17, 2.95, 15.14], [-2.08, 2.95, 17.22], [-4.17, 1.47, 17.22], [-2.08, 0.0, 17.22], [-4.17, 0.0, 19.3], [-2.08, 4.42, 19.3], [-4.17, 2.95, 19.3], [-2.08, 2.95, 21.39], [-4.17, 1.47, 21.39], [-2.08, 0.0, 21.39], [-4.18, 0.02, 23.49], [-2.09, 4.44, 23.48], [-4.17, 2.97, 23.43], [-2.06, 3.0, 25.46], [-4.19, 1.49, 25.49], [-2.1, 0.06, 25.58], [-4.24, 0.29, 27.92], [-2.16, 4.62, 27.67], [-4.12, 3.14, 27.35], [-8.33, 5.79, 6.96], [-6.25, 4.35, 6.95], [-8.33, 2.87, 6.67], [-6.25, 2.94, 8.86], [-8.33, 1.46, 8.89], [-6.25, 0.01, 8.93], [-8.33, 0.0, 10.99], [-6.25, 4.42, 10.99], [-0.0, 2.95, 10.97], [-6.25, 2.95, 13.05], [0.0, 1.47, 13.05], [-6.25, 0.0, 13.05], [0.0, 0.0, 15.14], [-6.25, 4.42, 15.14], [0.0, 2.95, 15.14], [-6.25, 2.95, 17.22], [0.0, 1.47, 17.22], [-6.25, 0.0, 17.22], [0.0, 0.0, 19.3], [-6.25, 4.42, 19.3], [0.0, 2.95, 19.3], [-6.25, 2.95, 21.39], [0.0, 1.47, 21.39], [-6.25, 0.0, 21.39], [-8.32, 5.89, 23.49], [-6.25, 4.43, 23.5], [-8.33, 2.96, 23.43], [-6.27, 2.89, 25.47], [-8.31, 1.42, 25.45], [-6.25, 5.83, 25.68], [-0.02, 5.72, 27.93], [-6.26, 4.36, 27.81], [-0.01, 2.82, 27.44], [-5.89, 5.07, 41.33], [-1.72, 0.74, 41.33], [-7.83, 0.3, 41.07], [-3.66, 5.51, 41.07], [-1.35, 4.4, 40.89], [-5.52, 1.41, 40.89], [-3.09, 2.39, 40.5], [-7.26, 3.42, 40.5], [-5.01, 3.71, 40.67], [-0.85, 2.1, 40.68], [-8.12, 5.02, 39.16], [-3.96, 0.79, 39.16], [-1.7, 0.39, 38.99], [-5.86, 5.42, 38.99], [-3.51, 4.38, 38.73], [-7.68, 1.43, 38.73], [-5.3, 2.46, 38.37], [-1.13, 3.35, 38.36], [-7.23, 3.72, 38.22], [-3.06, 2.1, 38.22], [-1.98, 5.03, 36.99], [-6.14, 0.78, 36.99], [-3.9, 0.42, 36.83], [-8.07, 5.4, 36.83], [-5.69, 4.38, 36.49], [-1.52, 1.43, 36.49], [-7.48, 2.45, 36.15], [-3.32, 3.36, 36.15], [-1.09, 3.72, 36.0], [-5.25, 2.1, 36.0], [-4.16, 5.04, 34.78], [-8.33, 0.77, 34.78], [-6.09, 0.42, 34.63], [-1.92, 5.4, 34.63], [-7.88, 4.38, 34.29], [-3.72, 1.43, 34.28], [-1.34, 2.45, 33.95], [-5.5, 3.36, 33.94], [-3.27, 3.72, 33.79], [-7.44, 2.09, 33.8], [-6.35, 5.04, 32.57], [-2.18, 0.77, 32.55], [-8.28, 0.41, 32.44], [-4.11, 5.4, 32.4], [-1.75, 4.39, 32.07], [-5.91, 1.43, 32.09], [-3.54, 2.45, 31.75], [-7.7, 3.37, 31.78], [-5.46, 3.73, 31.59], [-1.3, 2.07, 31.63], [-0.21, 5.08, 30.3], [-4.39, 0.76, 30.27], [-2.13, 0.44, 30.18], [-6.29, 5.41, 30.26], [-3.92, 4.38, 29.83], [-8.07, 1.47, 29.92], [-5.74, 2.49, 29.64], [-1.56, 3.3, 29.7], [-7.63, 3.82, 29.44], [-3.51, 2.04, 29.43]], "relaxed_positions_A": [[-4.17, 5.79, 6.96], [-2.08, 4.35, 6.95], [-4.17, 2.87, 6.67], [-2.08, 2.94, 8.86], [-4.17, 1.46, 8.89], [-2.08, 0.01, 8.93], [-4.17, 0.0, 10.99], [-2.08, 4.42, 10.99], [-4.17, 2.95, 10.97], [-2.08, 2.95, 13.05], [-4.17, 1.47, 13.05], [-2.08, 0.0, 13.05], [-4.17, 0.0, 15.14], [-2.08, 4.42, 15.14], [-4.17, 2.95, 15.14], [-2.08, 2.95, 17.22], [-4.17, 1.47, 17.22], [-2.08, 0.0, 17.22], [-4.17, 0.0, 19.3], [-2.08, 4.42, 19.3], [-4.17, 2.95, 19.3], [-2.08, 2.95, 21.39], [-4.17, 1.47, 21.39], [-2.08, 0.0, 21.39], [-4.18, 0.02, 23.49], [-2.09, 4.43, 23.48], [-4.17, 2.97, 23.44], [-2.07, 2.98, 25.47], [-4.2, 1.49, 25.5], [-2.1, 0.05, 25.6], [-4.23, 0.3, 27.93], [-2.18, 4.6, 27.7], [-4.15, 3.15, 27.34], [-8.33, 5.79, 6.96], [-6.25, 4.35, 6.95], [-8.33, 2.87, 6.67], [-6.25, 2.94, 8.86], [-8.33, 1.46, 8.89], [-6.25, 0.01, 8.93], [-8.33, 0.0, 10.99], [-6.25, 4.42, 10.99], [-0.0, 2.95, 10.97], [-6.25, 2.95, 13.05], [0.0, 1.47, 13.05], [-6.25, 0.0, 13.05], [0.0, 0.0, 15.14], [-6.25, 4.42, 15.14], [0.0, 2.95, 15.14], [-6.25, 2.95, 17.22], [0.0, 1.47, 17.22], [-6.25, 0.0, 17.22], [0.0, 0.0, 19.3], [-6.25, 4.42, 19.3], [0.0, 2.95, 19.3], [-6.25, 2.95, 21.39], [0.0, 1.47, 21.39], [-6.25, 0.0, 21.39], [-8.33, 5.89, 23.49], [-6.25, 4.43, 23.5], [-8.34, 2.96, 23.43], [-6.28, 2.88, 25.47], [-8.32, 1.43, 25.45], [-6.25, 5.83, 25.69], [-0.03, 5.72, 27.94], [-6.27, 4.37, 27.83], [-0.01, 2.8, 27.46], [-5.89, 5.07, 41.38], [-1.72, 0.75, 41.38], [-7.83, 0.31, 41.12], [-3.67, 5.52, 41.12], [-1.35, 4.41, 40.94], [-5.52, 1.42, 40.94], [-3.09, 2.4, 40.55], [-7.26, 3.43, 40.55], [-5.02, 3.72, 40.72], [-0.85, 2.11, 40.73], [-8.13, 5.03, 39.21], [-3.96, 0.8, 39.21], [-1.7, 0.4, 39.04], [-5.87, 5.43, 39.04], [-3.51, 4.39, 38.78], [-7.68, 1.44, 38.78], [-5.3, 2.47, 38.42], [-1.13, 3.36, 38.41], [-7.23, 3.72, 38.27], [-3.06, 2.1, 38.27], [-1.98, 5.04, 37.04], [-6.15, 0.79, 37.04], [-3.9, 0.43, 36.88], [-8.07, 5.4, 36.88], [-5.7, 4.39, 36.54], [-1.53, 1.44, 36.54], [-7.49, 2.46, 36.2], [-3.32, 3.37, 36.2], [-1.09, 3.73, 36.05], [-5.25, 2.1, 36.05], [-4.16, 5.05, 34.83], [-8.33, 0.78, 34.83], [-6.09, 0.42, 34.68], [-1.93, 5.41, 34.68], [-7.87, 4.38, 34.34], [-3.71, 1.44, 34.33], [-1.34, 2.47, 34.0], [-5.5, 3.36, 34.0], [-3.26, 3.73, 33.84], [-7.42, 2.1, 33.84], [-6.34, 5.05, 32.61], [-2.18, 0.78, 32.59], [-8.28, 0.4, 32.47], [-4.1, 5.4, 32.43], [-1.71, 4.38, 32.11], [-5.88, 1.45, 32.14], [-3.52, 2.46, 31.78], [-7.69, 3.36, 31.83], [-5.44, 3.74, 31.62], [-1.27, 2.07, 31.67], [-0.19, 5.08, 30.33], [-4.38, 0.78, 30.32], [-2.11, 0.44, 30.21], [-6.28, 5.42, 30.3], [-3.9, 4.39, 29.85], [-8.05, 1.48, 29.93], [-5.7, 2.51, 29.69], [-1.53, 3.31, 29.75], [-7.61, 3.83, 29.46], [-3.48, 2.04, 29.46]], "largest_force_eV_per_A": 0.019}, "notes_on_the_results": {"warnings": ["Alone, the slab of TiNiSn has states deep in its gap, as a face that isn't fully reconstructed does. Its bare levels, the dipole and the work may therefore be far from a real surface's, and so may the line-up where the crystals hardly bond.", "A negative barrier's size isn't reliable, since the edges were corrected after the charge had settled, and the k-mesh misses the band's extremum. It means that there is little or no barrier, and that the other is about the gap."]}, "run_times": ["structure search with the learned potential PET-MAD and D3 (126 atoms): 197 s on 16 vCPUs (AMD EPYC).", "r²SCAN+rVV10 potentials and edges of a bulk crystal in our DFT code (3 atoms): 7 s on 16 vCPUs (AMD EPYC).", "HSE06 band edges of a bulk crystal in our DFT code (3 atoms): 9 s on 16 vCPUs (Intel Xeon).", "r²SCAN+rVV10 relaxation of a slab in our DFT code, 3 runs (60 to 126 atoms): 128 to 586 s each on 16 vCPUs (Intel Xeon).", "r²SCAN+rVV10 single point of a slab in our DFT code, 3 runs (60 to 126 atoms): 89 to 726 s each on 16 vCPUs (Intel Xeon)."]}